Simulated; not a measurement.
{"subject": "a clean grain boundary", "material": "MoP (WC type)", "boundary": "(21-32) twin boundary", "method": "Plane-wave PAW DFT in our DFT code, at 0 K, without vibrations or spin–orbit coupling. The cell is a periodic bicrystal of 52 atoms, with two equivalent boundaries about 12 Å apart. r²SCAN relaxed its atoms (to 0.01 eV/Å, from a shaken start in place of the program's test for saddles) and its third vector, with the other two held at r²SCAN's bulk lattice. The boundary's energy is the bicrystal's excess over the perfect crystal, on the same k-points in the plane. The work of separation is the energy to part one boundary into two faces in the same repeat, so it has no plastic work and no larger reconstruction. The faces are as the cut leaves them, and may keep part of the boundary. r²SCAN relaxed the faces on a coarser mesh, and their energy is on the bicrystal's. The values in PBEsol and RPBE are single points on r²SCAN's structures, scaled evenly to each method's own bulk volume. The bicrystal's mesh has 96 k-points, a Gaussian smearing of 0.15 eV is extrapolated to none, and the smooth cutoff's middle is 450 eV in r²SCAN, 450 eV in PBEsol and 450 eV in RPBE. The search for lower electronic states was on for these energies.", "search": "Potentials only proposed the structures. 2,141 trials, many with annealing, varied the grains' slide and the boundary's number of atoms, in repeats of up to 2 coincidence cells, at the crystal's own composition. Most ran on the learned potential NEP89, and the learned potential PET-MAD ranked the best. The first two searches, which were independent, ended on the same energy. r²SCAN relaxed 5 candidates, and this is the lowest that ended soundly, or the simplest within 0.003 J/m² plus 0.7% of it. The cut is the weakest that the potential found among 41 flat and wavy ones, with the two weakest compared in r²SCAN.", "lab_check": "Our energies of conducting compounds' boundaries have no lab check, as we found no usable measurement.", "our_tests": "These are of samples from all our crystals. Of 62 boundaries searched again, about three times as long and from other seeds, 4 fell by 3 to 5% in energy and no other by over 1%. In 30, grains 1.7 times as thick changed the energy by 1.3% on average (at most 6.5%), and the excess volume by 0.03 Å (10% of its mean). Relaxing 13 again, with no symmetry and the program's own tolerances and test for saddles, left 12 within 0.5%, while one grain of the other transformed. On six, VASP's r²SCAN was within 3% of our DFT code's in the work of separation, and in the energy within 4%, or 0.003 J/m² for a twin of 0.02.", "doubts": ["Its work of separation is an upper bound, as a larger repeat or a further search may find a weaker cut.", "Some of these results are doubtful; see the notes after them."], "geometry": {"relation": "The upper grain is the lower one turned by 180° about the boundary's normal.", "disorientation_deg": 76, "lower_grain's_directions": {"x": "[2-1-1-3]"}, "r²SCAN_lattice_constants_A": [3.235, 3.235, 3.181], "in_series": ["twins by 180° about the boundary's normal"]}, "boundary_energy_J_m2": {"r²SCAN": 1.968, "PBEsol": 1.975, "RPBE": 1.773}, "work_of_separation_J_m2": {"r²SCAN": 2.66, "PBEsol": 3.05, "RPBE": 2.13}, "agreement": "The methods agree on the sign of the boundary's energy, and span 10% of r²SCAN's value. The methods agree on the sign of the work of separation, and span 35% of r²SCAN's value.", "r²SCAN_plain_faces": {"about": "r²SCAN relaxed the perfect crystal's slab, 14 Å thick or more and in its smallest repeat, at the flat cut on this plane that the potential found weakest. Where the grains' planes differ, it's the mean of their two slabs. The work to those faces is the work of that cleaving less the boundary's energy.", "work_of_cleaving_the_perfect_crystal_J_m2": 4.61, "work_of_separation_to_those_faces_J_m2": 2.65}, "r²SCAN_form": {"about": "A bond joins unlike atoms within 3.07 Å, so any between like atoms go uncounted. An atom is disturbed if its nearest shells, of twelve or more atoms, lie, as a root mean square, over a tenth of the shortest bond from their places in either grain. A hole's radius is the distance from its middle to the nearest nucleus. Counts are for one boundary.", "excess_volume_A3_per_A2": 0.24, "repeat_in_coincidence_cells": 1, "repeat's_area_A2": 32.7, "the_boundary's_plane_is": "no mirror or glide plane", "disturbed_atoms_per_nm2": 36.7, "net_bonds_missing_per_nm2": 9.2, "bonds_cut_in_separation_per_nm2": 24.5, "shortest_distances_A": {"bicrystal": {"Mo–Mo": 2.64, "Mo–P": 2.36, "P–P": 2.57}, "bulk": {"Mo–Mo": 3.18, "Mo–P": 2.45, "P–P": 3.18}}, "roomiest_hole's_radius_A": {"bicrystal": 2.14, "bulk": 2.03}}, "r²SCAN_sites": {"about": "The 12 most disturbed of the boundary's unlike sites, and then the bulk's.", "columns": ["element", "height_over_the_boundary_A", "in_each_repeat", "bonds", "shortest_bond_A", "mean_bond_A", "voronoi_volume_A3", "bader_charge_e"], "rows": [["P", -0.06, 1, 5, 2.37, 2.51, 16.3, -0.7], ["Mo", -0.59, 1, 5, 2.37, 2.44, 14.8, 0.69], ["Mo", 0.88, 1, 5, 2.37, 2.42, 14.5, 0.65], ["P", -1.2, 1, 6, 2.36, 2.42, 13.5, -0.8], ["Mo", -1.24, 1, 6, 2.41, 2.48, 15.3, 0.84], ["P", 0.97, 1, 6, 2.41, 2.48, 14.5, -0.85], ["Mo", 1.53, 1, 5, 2.39, 2.44, 16.3, 0.81], ["P", 1.86, 1, 5, 2.39, 2.44, 15.5, -0.72], ["P", -1.76, 1, 5, 2.41, 2.47, 16.6, -0.77], ["Mo", 2.43, 1, 6, 2.42, 2.47, 14.8, 0.82], ["Mo", -2.2, 1, 6, 2.38, 2.47, 14.8, 0.83], ["P", 2.79, 1, 6, 2.37, 2.45, 14.4, -0.82], ["Mo", "bulk", null, 6, 2.45, 2.45, 14.4, 0.81], ["P", "bulk", null, 6, 2.45, 2.45, 14.4, -0.81]]}, "r²SCAN_other_forms": [{"repeat_in_coincidence_cells": 1, "boundary_energy_J_m2": 2.027, "excess_volume_A3_per_A2": 0.4}, {"repeat_in_coincidence_cells": 1, "boundary_energy_J_m2": 2.038, "excess_volume_A3_per_A2": 0.3}], "r²SCAN_structure": {"about": "The relaxed bicrystal, in Cartesian Å. One boundary lies at z = 11.70, and the other at about 0.", "cell": [[4.537, 0.0, 0.0], [-0.076, 7.21, 0.0], [0.0, 0.0, 23.397]], "atoms": ["Mo 1.04 0.44 0.88", "P 2.18 2.58 0.97", "Mo 4.42 3.26 1.53", "P 0.86 5.42 1.86", "Mo 3.15 6.16 2.43", "P 4.37 1.14 2.79", "Mo 2.12 1.87 3.35", "P 3.25 4.04 3.59", "Mo 0.96 4.75 4.22", "P 2.06 6.91 4.51", "Mo 4.42 0.44 5.12", "P 0.99 2.60 5.40", "Mo 3.26 3.33 5.97", "P 4.41 5.48 6.27", "Mo 2.13 6.21 6.86", "P 3.29 1.20 7.16", "Mo 1.02 1.94 7.76", "P 2.20 4.05 8.04", "Mo 4.46 4.74 8.63", "P 0.97 7.00 8.86", "Mo 3.32 0.52 9.50", "P 4.48 2.62 9.94", "Mo 2.18 3.36 10.46", "P 3.27 5.57 10.50", "Mo 1.01 6.23 11.10", "P 1.91 1.18 11.64", "Mo 3.42 6.77 12.58", "P 2.28 4.63 12.67", "Mo 0.04 3.95 13.23", "P 3.60 1.79 13.56", "Mo 1.31 1.05 14.13", "P 0.09 6.07 14.49", "Mo 2.34 5.33 15.05", "P 1.21 3.17 15.29", "Mo 3.50 2.46 15.92", "P 2.40 0.30 16.21", "Mo 0.04 6.77 16.82", "P 3.47 4.61 17.10", "Mo 1.20 3.88 17.67", "P 0.05 1.73 17.97", "Mo 2.33 1.00 18.56", "P 1.17 6.01 18.86", "Mo 3.44 5.27 19.45", "P 2.26 3.16 19.74", "Mo 0.00 2.47 20.33", "P 3.49 0.21 20.56", "Mo 1.15 6.68 21.20", "P -0.02 4.59 21.63", "Mo 2.28 3.85 22.16", "P 1.19 1.64 22.19", "Mo 3.45 0.98 22.80", "P 2.55 6.03 23.34"]}, "notes_on_the_results": {"doubts": ["On average its cut runs about 2 Å to one side of the boundary's plane, so one face may keep most or all of the boundary.", "In r²SCAN the cleaved cell is spin-polarised."]}, "run_times": ["search for the boundary's low forms, on the learned potential NEP89 (in LAMMPS) and the learned potential PET-MAD, 2 runs: 815 to 850 s each on 16 vCPUs (AMD EPYC, Intel Xeon).", "r²SCAN relaxation of the bulk, in our DFT code (2 atoms): 25 s on 16 vCPUs (AMD EPYC).", "r²SCAN relaxation of one form of the boundary, with single points of it and of the perfect crystal, in our DFT code, 5 runs (52 to 112 atoms): 137 to 714 s each on 16 vCPUs (AMD EPYC, AMD EPYC 9755, Intel Xeon, Intel Xeon 6975P-C).", "r²SCAN single points of the bicrystal and the perfect crystal, in our DFT code, 3 runs (52 to 56 atoms): 267 to 755 s each on 16 vCPUs (AMD EPYC, Intel Xeon).", "search for the weakest cut, on the learned potential PET-MAD (52 atoms): 68 s on 16 vCPUs (AMD EPYC).", "r²SCAN relaxation and single point of the cleaved cell, in our DFT code, 3 runs (32 to 52 atoms): 1,444 to 3,369 s each on 16 vCPUs (AMD EPYC, Intel Xeon).", "PBEsol relaxation of the bulk, in our DFT code (2 atoms): 21 s on 16 vCPUs (AMD EPYC).", "PBEsol single points of the bicrystal and the perfect crystal, in our DFT code (52 atoms): 386 s on 16 vCPUs (Intel Xeon Platinum 8488C).", "PBEsol single point of the cleaved cell, in our DFT code (52 atoms): 131 s on 16 vCPUs (AMD EPYC).", "RPBE relaxation of the bulk, in our DFT code (2 atoms): 25 s on 16 vCPUs (AMD EPYC).", "RPBE single points of the bicrystal and the perfect crystal, in our DFT code (52 atoms): 317 s on 16 vCPUs (AMD EPYC 9755).", "RPBE single point of the cleaved cell, in our DFT code (52 atoms): 228 s on 16 vCPUs (AMD EPYC).", "search for the perfect crystal's weakest flat cut, on the learned potential PET-MAD (32 atoms): 37 s on 8 vCPUs (AMD EPYC)."]}